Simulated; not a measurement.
{"material": "C2/m AlWO₄(20-1) on I-42d AgAlSe₂(101)", "family": "junctions of semiconductors and insulators", "design": {"substrate": "AgAlSe2", "film": "AlWO4", "fit": 1}, "method": "One abrupt interface between two stoichiometric slabs in vacuum, at 0 K, with the film strained to the substrate. Indices are on the axes of each space group's standard setting. Each crystal was relaxed beforehand in r²SCAN+rVV10 in VASP. The learned potential PET-MAD ranked its faces and endings, and with D3 chose the arrangement, and but for magnetic metals and some other magnets set the film's thinning and inner displacements and each slab's far face, which DFT holds as they are. r²SCAN+rVV10 in our DFT code (PAW, 480 eV, dipole correction) relaxed up to 6 Å on each side of the interface, and the same atoms of each slab alone, for up to three pairs of endings. The values are those of the pair with the highest work of separation less the cost of its two cuts, which is the potential's less what the bare slabs gain in DFT. Band edges are those of the unstrained bulk crystals in HSE06, plus any spin–orbit shift from r²SCAN in VASP, lined up by the atoms' potentials in each slab's middle, and followed to the interface along any field there.", "check_against_measurements": {"summary": "The valence offsets were compared with published measurements on 103 pairs, whatever face was measured, and the conduction offsets on 40, many of them derived from measured gaps. They were 0.91 and 0.93 eV off (root mean square). Half of the valence offsets were within 0.38 eV, but 19 missed by over 1 eV, and the worst by 3.9 eV. Sorted afterwards, those with a face that is said to be made neutral by a partly filled plane, or with a warning of a field, did no better than predicting no change, and those with a gap of over 6 eV were about 1.2 eV off. The work and the dipole are unchecked. About a fifth of the library was added after this comparison: most of its magnets, ordered alloys and semimetals, every crystal of over 24 atoms, and those with Pr, Nd or a noble gas.", "properties": {"valence offset": {"bar": "missed, with a mean error in a change of 0.92 eV, against a bar of 0.35 and 1.76 for predicting no change", "least_change_taken_as_resolved": "0.95 eV"}, "conduction offset": {"bar": "missed, with a mean error in a change of 0.70 eV, against a bar of 0.35 and 1.42 for predicting no change", "least_change_taken_as_resolved": "0.95 eV"}}}, "known_limit": "Our DFT code often warns that a k-mesh, which is shifted off Γ, lacks the crystal's symmetry. For 107 bulk crystals with that warning, the HSE06 gaps were within 0.1 eV of VASP's. Its effect on the slabs is untested.", "warnings": ["Nothing tests how far the two crystals would react in time, or whether this interface could be grown. Other faces, endings or oxygen contents can give very different values."], "caution": "Some of these results are doubtful; see the notes after them.", "substrate": {"formula": "AgAlSe2", "space_group": "I-42d", "lattice_lengths_A": [5.976, 5.976, 10.875], "face": "(101)", "cells_in_the_ending": 1, "outer_planes_before_relaxing": "Se, Al at 0.5 Å, Se at 1.1 Å, Al at 1.8 Å", "on_the_relaxed_bare_face": "each element's outermost atom lies at a depth of 0.0 Å for Se, 1.1 Å for Al and 2.9 Å for Ag", "hse06_gap_eV": 2.31, "r2scan_rvv10_gap_without_spin_orbit_coupling_eV": 1.78, "spin_orbit_coupling_included": true, "bare_ionisation_energy_eV": 6.39, "bare_electron_affinity_eV": 4.08}, "film": {"formula": "AlWO4", "space_group": "C2/m", "lattice_lengths_A": [9.084, 5.71, 4.547], "face": "(20-1)", "cells_in_the_ending": 1, "outer_planes_before_relaxing": "O₂, Al₂W₂O₄ at 1.5 Å, O₂ at 2.9 Å", "on_the_relaxed_bare_face": "each element's outermost atom lies at a depth of 0.0 Å for O, 1.3 Å for W and 1.5 Å for Al", "note": "The lattice lengths are the unstrained crystal's, and the bare levels the strained film's.", "hse06_gap_eV": 2.33, "r2scan_rvv10_gap_without_spin_orbit_coupling_eV": 1.41, "spin_orbit_coupling_included": true, "bare_ionisation_energy_eV": 7.5, "bare_electron_affinity_eV": 5.17}, "fit": "1 cell of AlWO₄(20-1) on 1 of AgAlSe₂(101), with [010] along [010], in 37.1 Å² and 116 atoms; the film is strained by +4.7% and −1.5% in the plane and −1.5% along its normal", "values": {"valence_offset_eV": -1.89, "conduction_offset_eV": -1.87, "work_of_separation_J_per_m2": 1.01, "shortest_distance_across_A": 1.83, "interface_dipole_eV": -0.78, "alignment": "staggered (type II), with the lower conduction edge in AlWO₄ and the higher valence edge in AgAlSe₂"}, "standard_errors": {"valence_offset_eV": 0.2, "conduction_offset_eV": 0.2, "interface_dipole_eV": 0.2}, "definitions": {"valence_offset_eV": "The film's valence edge less the substrate's.", "conduction_offset_eV": "The film's conduction edge less the substrate's.", "work_of_separation_J_per_m2": "The energy to part the interface into two relaxed slabs, with the film still strained.", "shortest_distance_across_A": "The shortest distance between an atom of the substrate and one of the film.", "interface_dipole_eV": "How far joining raises the film's levels against the substrate's, from where a common vacuum level puts them.", "standard_errors": "Rough allowances for tied endings, a field in a slab, charge in r²SCAN's bands or a semimetal's gap on the k-mesh. They aren't statistical, and leave out the method's own error."}, "search": ["the learned potential PET-MAD, with D3's dispersion, relaxed 32 placings of 2 pairs of endings, and has a work of separation of 0.91 J/m² for this one", "AgAlSe₂ ends, before relaxing and in one cell of its face, in Se, Al at 0.5 Å, Se at 1.1 Å, Al at 1.8 Å", "AlWO₄ ends, before relaxing and in one cell of its face, in O₂, Al₂W₂O₄ at 1.5 Å, O₂ at 2.9 Å"], "other_endings": ["in the same DFT with AgAlSe₂ ending in Ag, Se at 0.7 Å, Ag at 1.3 Å, Se at 2.2 Å, which ranks 0.29 J/m² behind: valence offset −1.25 eV, conduction offset −1.23 eV, dipole +0.09 eV and work of separation 0.72 J/m², with a bare ionisation energy of 6.17 eV for AgAlSe₂ and O–Ag nearest across (its joined cell's furthest atom, of Ag, moved 0.96 Å; less sure, for next to no gap in the joined cell and states deep in a bare slab's gap)"], "bonding": "shortest distance across 1.83 Å (O–Al, the film's atom first); contacts within 1.17 times their covalent radii and 0.7 Å of both atoms' shortest: O–Al 2.7 per nm² at 1.83 Å, Al–Se 2.7 per nm² at 2.65 Å", "structure": {"cell_A": [[5.976, 0.0, 0.0], [2.988, 6.205, 0.0], [0.0, 0.0, 57.6]], "symbols": "Ag Se Ag Se Al Se Al Se Ag Se Ag Se Al Se Al Se Ag Se Ag Se Al Se Al Se Ag Se Ag Se Al Se Al Se O O Al O O W W O O Al O O O O Al O O W W O O Al O O O O Al O O W W O O Al O O O O Al O O W W O O Al O O O O Al O O W W O O Al O O O O Al O O W W O O Al O O O O Al O O W W O O Al O O", "substrate_atoms": 32, "positions_from_the_learned_potential_A": [[5.74, 1.44, 7.82], [3.87, 2.92, 7.22], [5.64, 4.2, 8.59], [1.63, 0.43, 9.08], [3.07, 2.38, 9.36], [7.71, 4.25, 10.14], [2.99, 6.19, 10.79], [4.47, 1.78, 11.24], [5.98, 3.77, 12.09], [4.26, 5.69, 12.74], [2.99, 1.39, 13.4], [7.47, 3.41, 14.24], [2.99, 5.21, 14.71], [4.7, 0.92, 15.36], [5.98, 2.83, 16.02], [4.48, 4.64, 16.48], [2.99, 0.45, 17.33], [1.28, 2.36, 17.98], [2.99, 4.27, 18.63], [4.48, 0.08, 19.48], [5.98, 1.89, 19.94], [4.7, 3.8, 20.6], [5.98, 5.71, 21.25], [1.49, 1.31, 21.72], [3.02, 3.29, 22.62], [7.28, 5.23, 23.17], [6.0, 0.91, 23.91], [4.55, 2.96, 24.73], [5.99, 4.84, 25.17], [1.69, 0.46, 25.86], [2.97, 2.39, 26.45], [7.65, 4.46, 26.82], [0.98, 1.86, 50.38], [3.96, 1.76, 50.1], [6.95, 4.93, 48.86], [5.41, 6.06, 49.06], [8.48, 6.06, 49.06], [2.37, 1.79, 49.04], [5.56, 1.79, 49.04], [5.47, 3.74, 49.06], [2.45, 3.74, 49.06], [3.96, 4.85, 48.68], [3.96, 1.83, 47.69], [0.97, 1.78, 47.59], [6.95, 4.94, 47.11], [3.96, 4.89, 46.91], [3.96, 1.86, 45.81], [2.42, 3.03, 45.72], [5.5, 3.03, 45.71], [8.3, 4.92, 45.64], [5.6, 4.92, 45.64], [2.49, 0.59, 45.71], [5.43, 0.59, 45.71], [0.97, 1.76, 45.59], [3.96, 4.93, 44.4], [6.95, 4.89, 44.2], [3.96, 1.84, 43.9], [0.97, 1.8, 43.69], [3.96, 4.96, 42.56], [8.42, 6.14, 42.44], [5.48, 6.14, 42.44], [5.31, 1.81, 42.44], [2.61, 1.81, 42.44], [2.49, 3.69, 42.43], [5.43, 3.69, 42.43], [6.95, 4.88, 42.32], [0.97, 1.83, 41.18], [3.96, 1.79, 40.97], [3.96, 4.94, 40.67], [6.95, 4.91, 40.47], [0.97, 1.86, 39.33], [5.43, 3.04, 39.21], [2.49, 3.04, 39.21], [5.31, 4.92, 39.21], [2.61, 4.92, 39.21], [5.48, 0.59, 39.2], [2.45, 0.59, 39.2], [3.96, 1.78, 39.09], [6.95, 4.93, 37.95], [3.96, 4.9, 37.74], [0.97, 1.84, 37.45], [3.96, 1.81, 37.24], [6.95, 4.96, 36.1], [5.43, 6.15, 35.98], [8.46, 6.15, 35.99], [2.32, 1.82, 35.98], [5.6, 1.82, 35.98], [5.48, 3.7, 35.97], [2.45, 3.7, 35.97], [3.96, 4.88, 35.86], [3.96, 1.84, 34.72], [0.97, 1.8, 34.51], [6.95, 4.95, 34.22], [3.96, 4.91, 34.01], [3.96, 1.88, 32.86], [2.43, 3.05, 32.72], [5.48, 3.05, 32.74], [8.29, 4.93, 32.76], [5.61, 4.93, 32.76], [2.51, 0.61, 32.73], [5.41, 0.6, 32.75], [0.96, 1.77, 32.64], [3.97, 4.98, 31.52], [6.94, 4.91, 31.27], [3.98, 1.81, 30.94], [0.93, 1.78, 30.79], [3.97, 4.98, 29.75], [8.43, 6.12, 29.36], [5.49, 6.09, 29.38], [5.31, 1.82, 29.45], [2.55, 1.8, 29.53], [2.58, 3.73, 29.55], [5.36, 3.74, 29.39], [6.97, 4.83, 29.4], [0.99, 1.9, 28.4], [3.84, 1.91, 27.97]], "relaxed_positions_A": [[5.74, 1.44, 7.82], [3.87, 2.92, 7.22], [5.64, 4.2, 8.59], [1.63, 0.43, 9.08], [3.07, 2.38, 9.36], [7.71, 4.25, 10.14], [2.99, 6.19, 10.79], [4.47, 1.78, 11.24], [5.98, 3.77, 12.09], [4.26, 5.69, 12.74], [2.99, 1.39, 13.4], [7.47, 3.41, 14.24], [2.99, 5.21, 14.71], [4.7, 0.92, 15.36], [5.98, 2.83, 16.02], [4.48, 4.64, 16.48], [2.99, 0.45, 17.33], [1.28, 2.36, 17.98], [2.99, 4.27, 18.63], [4.48, 0.08, 19.48], [5.98, 1.89, 19.94], [4.7, 3.8, 20.6], [5.98, 5.71, 21.25], [1.49, 1.31, 21.72], [3.03, 3.29, 22.6], [7.29, 5.23, 23.18], [6.04, 0.9, 23.91], [4.56, 2.96, 24.73], [6.0, 4.86, 25.16], [1.69, 0.45, 25.91], [3.0, 2.38, 26.42], [7.64, 4.45, 26.85], [0.96, 1.86, 50.37], [3.94, 1.76, 50.09], [6.93, 4.93, 48.85], [5.4, 6.06, 49.05], [8.47, 6.06, 49.06], [2.35, 1.79, 49.03], [5.55, 1.79, 49.03], [5.46, 3.74, 49.05], [2.43, 3.74, 49.05], [3.94, 4.85, 48.67], [3.94, 1.83, 47.68], [0.96, 1.78, 47.59], [6.93, 4.94, 47.1], [3.94, 4.89, 46.9], [3.94, 1.86, 45.8], [2.4, 3.03, 45.71], [5.49, 3.03, 45.71], [8.28, 4.92, 45.63], [5.59, 4.92, 45.63], [2.48, 0.59, 45.7], [5.41, 0.6, 45.7], [0.96, 1.76, 45.58], [3.94, 4.93, 44.4], [6.93, 4.89, 44.19], [3.94, 1.84, 43.89], [0.96, 1.8, 43.68], [3.94, 4.96, 42.55], [8.4, 6.14, 42.43], [5.46, 6.14, 42.43], [5.3, 1.82, 42.43], [2.59, 1.82, 42.43], [2.47, 3.69, 42.42], [5.42, 3.69, 42.42], [6.93, 4.88, 42.31], [0.96, 1.83, 41.17], [3.94, 1.79, 40.96], [3.94, 4.94, 40.67], [6.93, 4.91, 40.46], [0.96, 1.86, 39.32], [5.42, 3.04, 39.2], [2.47, 3.04, 39.2], [5.3, 4.92, 39.2], [2.59, 4.92, 39.2], [5.46, 0.59, 39.19], [2.43, 0.59, 39.19], [3.94, 1.78, 39.08], [6.93, 4.94, 37.94], [3.94, 4.9, 37.73], [0.96, 1.84, 37.44], [3.94, 1.81, 37.23], [6.93, 4.96, 36.09], [5.42, 6.15, 35.98], [8.45, 6.15, 35.98], [2.31, 1.82, 35.97], [5.58, 1.82, 35.97], [5.46, 3.7, 35.97], [2.43, 3.7, 35.97], [3.94, 4.88, 35.85], [3.94, 1.84, 34.71], [0.96, 1.8, 34.51], [6.93, 4.95, 34.21], [3.94, 4.91, 34.0], [3.94, 1.87, 32.83], [2.43, 3.05, 32.73], [5.45, 3.05, 32.74], [8.28, 4.93, 32.76], [5.59, 4.93, 32.76], [2.47, 0.61, 32.74], [5.41, 0.6, 32.75], [0.95, 1.78, 32.63], [3.95, 4.98, 31.53], [6.93, 4.91, 31.28], [3.95, 1.8, 30.94], [0.91, 1.79, 30.79], [3.95, 4.96, 29.74], [8.42, 6.11, 29.41], [5.47, 6.09, 29.38], [5.28, 1.81, 29.44], [2.51, 1.8, 29.53], [2.56, 3.71, 29.57], [5.35, 3.73, 29.45], [6.95, 4.82, 29.38], [0.93, 1.89, 28.39], [3.85, 1.93, 27.97]], "largest_force_eV_per_A": 0.049}, "notes_on_the_results": {"warnings": ["Alone, the slab of AlWO₄ has states deep in its gap, as a face that isn't fully reconstructed does. Its bare levels, the dipole and the work may therefore be far from a real surface's, and so may the line-up where the crystals hardly bond.", "In r²SCAN's narrower gaps the two crystals' bands overlap, so charge that passes between them may make the offsets too small."]}, "run_times": ["structure search with the learned potential PET-MAD and D3 (116 atoms): 386 s on 16 vCPUs (AMD EPYC).", "r²SCAN+rVV10 potentials and edges of a bulk crystal in our DFT code, 2 runs (8 to 12 atoms): 6 to 7 s each on 16 vCPUs (AMD EPYC, Intel Xeon).", "HSE06 band edges of a bulk crystal in our DFT code, 2 runs (8 to 12 atoms): 9 to 13 s each on 16 vCPUs (AMD EPYC).", "r²SCAN+rVV10 relaxation of a slab in our DFT code, 5 runs (32 to 116 atoms): 60 to 509 s each on 16 vCPUs (AMD EPYC, Intel Xeon).", "r²SCAN+rVV10 single point of a slab in our DFT code, 5 runs (32 to 116 atoms): 33 to 172 s each on 16 vCPUs (Intel Xeon)."]}